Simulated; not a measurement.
{"reaction": "NbCl5 + SiH3N(CH3)2 → Nb(N(CH3)2)Cl4 + SiH3Cl", "what": "Exchange of ligands in the gas: Cl on Nb changes places with N(CH3)2 on the Si of SiH3N(CH3)2.", "about": "One reaction of two uncharged molecules in the gas. The first is a precursor for atomic layer or chemical vapour deposition, a fragment of one or the product of its earlier exchanges, and the other a co-reactant, etchant, by-product or radical that it may meet. Such reactions run where doses overlap, and are only analogues of those on a surface. The reaction was listed by rule, so the same pair may react faster in another way, and its molecules may never have been made. Each is taken as a monomer, though some, such as BH3 and many of Al's, dimerise. Formulas show which atoms are joined, and no multiple bonds.", "method": {"program": "PySCF 2.15.1, in Gaussian basis sets with density fitting. Elements beyond Kr have scalar-relativistic core potentials, and lighter ones no relativity.", "search": "The learned potential OrbMol-v2 searched each molecule's shapes, conformers and spins. It sought the path from random guesses with the bonds half made, and by drawing the free molecules together, and followed each saddle down on both sides. Isomers of one complex are taken to interconvert freely.", "structures": "The lowest few forms of each molecule and the lowest path's saddles were relaxed in ωB97X-D3(BJ), in def2-TZVP with def2-SVP on C and H. So were that path's intermediates, and the reactants' complex and the deepest one where the potential binds them by over 34 kJ/mol, in one whole spin. That functional also gave the harmonic vibrations (by finite differences), the dipoles, the Mayer bond orders and the Hirshfeld charges, whose free atoms are spherical, spin-restricted Hartree–Fock ones.", "energies": "Single points on those structures in def2-TZVPD, with no counterpoise correction. ωB97M-V is the main method, and each molecule has the spin that is lowest in it. Open shells are unrestricted, and so is a singlet saddle, pair's complex or molecule with a partly filled d shell, where ωB97X-D3(BJ) finds that lower. Those states were tested for stability only in that functional, from which the others start. The d⁰ molecules of Cr, Ru and Os were tested too, unless a doubt says otherwise, but are taken as open shells only where all four functionals prefer that by 8 kJ/mol or more, since exact exchange favours it. Other singlet molecules are restricted and untested. r²SCAN has no exact exchange, and usually puts barriers too low. Spin–orbit coupling is left out, but for the levels of free O, OH and halogen atoms, which are from separate first-order PBE0 runs in our DFT code.", "CCSD(T)": "On restricted Hartree–Fock orbitals with a frozen core, in def2-TZVPP, plus MP2's change on going to def2-QZVPP. It isn't extrapolated to a complete basis. Transition metals' outer s and p shells, and the d shells of Ga to Br and In to I, are correlated in these valence bases with no counterpoise correction, which overbinds their saddles and complexes (by up to 26 kJ/mol, or 39%, in a few tests in MP2).", "thermal_terms": "Ideal gases at 1 bar, of rigid rotors with unscaled harmonic vibrations, each in one conformer. The entropy of modes under about 100 cm⁻¹ is damped by Grimme's formula. All the methods share these terms.", "rates": "Transition-state theory from the free reactants over each saddle, with Eckart's tunnelling. That is in series with their meeting, as hard spheres 5 Å across, and with the products' parting, by detailed balance with such a meeting (or for a single product, with its falling apart at kT/h). They're forward rates, in the limit of high pressure, with any complex in a steady state. An error of 10 kJ/mol changes one eightfold at 300 °C. The shared entropies' error can be tenfold too, and isn't in the spread."}, "known_errors": ["Against measurements on small molecules, ωB97M-V missed three of our five marks. Its reaction enthalpies are off by 7 kJ/mol on average (8%) in 27 cases with no transition metal, which passed, and by 20 (24%) in 14 with one, which missed. Its 16 rates of abstraction are off threefold on average, which passed. Its 12 other rates are off twentyfold, and their changes between like cases by 106%, which missed. The worst are its only two of transition metals: Ti(NMe2)4 with NH3 is ten million times too slow, for no known reason, and Fe(CO)4 with H2, which changes spin, 20,000 times too fast. Its 20 activation energies are off by 7 kJ/mol (42%), which missed. In that order CCSD(T), which lacks that Ti case, is off by 6%, 16%, elevenfold, eightfold and 21%. Four more cases have no calculated rate. Nearly all the rates are of silanes and germanes, and none is of Mo, W, Ru, Rh or Ir, nor of an exchange between centres, a silylation, an addition to an oxo or a transfer of O.", "In 47 random cases with a rate, most of them small, a separate search from other random starts gave one over ten times higher in 1 (2%), by 300,000 times, and over ten times lower in 2.", "DFT refines only the potential's lowest saddle for a stage, unless that fails. "], "molecules": {"NbCl5": {"spin": "singlet", "reacting_bonds": ["Nb–Cl 2.30 Å, order 1.13"], "charges_e": ["Nb +0.74"], "dipole_D": 0.02, "symmetry_number": 6}, "SiH3N(CH3)2": {"spin": "singlet", "reacting_bonds": ["Si–N 1.72 Å, order 1.11"], "charges_e": ["Si +0.34"], "dipole_D": 1.06, "symmetry_number": 1}, "Nb(N(CH3)2)Cl4": {"spin": "singlet", "reacting_bonds": ["Nb–N 1.88 Å, order 1.28"], "charges_e": ["Nb +0.76"], "dipole_D": 5.14, "symmetry_number": 2}, "SiH3Cl": {"spin": "singlet", "reacting_bonds": ["Si–Cl 2.05 Å, order 1.13"], "charges_e": ["Si +0.34"], "dipole_D": 1.34, "symmetry_number": 3}}, "reaction_enthalpy_at_298_K_kJ_mol": {"ωB97M-V": -50.0, "PW6B95-D3(BJ)": -45.2, "PBE0-D3(BJ)": -46.2, "r²SCAN-D4": -42.7, "CCSD(T)": -53.0, "range": "10.3 kJ/mol, 22% of their mean size", "signs": "agree"}, "of_which_zero_point_kJ_mol": -0.6, "reaction_entropy_at_298_K_J_mol_K": 1.0, "ωB97M-V_reaction_free_energy_at_1_bar_kJ_mol": {"100 °C": -50.1, "200 °C": -49.8, "300 °C": -49.6, "400 °C": -49.2}, "paths": [{"whole_spin": "singlet", "tries": 128, "path": "The lowest found. A lower one may exist.", "stages": [{"saddle_between": "the reactants' complex and the products' complex, by descents on the potential, whose saddle is like this one", "imaginary_mode_cm-1": "125i", "enthalpy_over_the_free_reactants_at_298_K_kJ_mol": {"ωB97M-V": 11.0, "PW6B95-D3(BJ)": 7.8, "PBE0-D3(BJ)": 14.0, "r²SCAN-D4": 20.7, "range": "12.9 kJ/mol, 96% of their mean size", "signs": "agree"}, "of_which_zero_point_kJ_mol": 9.6, "entropy_at_298_K_J_mol_K": -204.6, "parting": ["Nb–Cl 2.59 Å, order 0.55", "Si–N 2.17 Å, order 0.43"], "forming": ["Nb–N 2.13 Å, order 0.67", "Si–Cl 2.21 Å, order 0.76"], "charge_on_the_first_reactants_atoms_e": 0.04, "structure_Å": "Nb 0.00 0.00 0.00; Cl -0.57 2.53 -0.06; Cl -1.93 -0.34 -1.22; Cl 1.87 0.49 1.26; Cl 0.66 -2.14 -0.29; Cl -1.23 0.10 1.94; C 0.96 -0.03 -2.87; H 1.75 -0.77 -2.74; H 0.00 -0.54 -3.01; H 1.17 0.56 -3.78; N 0.90 0.89 -1.71; C 2.23 1.50 -1.55; H 2.55 1.94 -2.52; H 2.20 2.30 -0.80; H 2.97 0.75 -1.24; Si -0.39 2.54 -2.26; H -1.31 3.73 -2.28; H -1.14 1.56 -3.07; H 0.83 3.12 -2.87"}], "lowest_complexes_found": [{"what": "the reactants' complex", "enthalpy_over_the_free_reactants_at_298_K_kJ_mol": {"ωB97M-V": -79.8, "PW6B95-D3(BJ)": -76.5, "PBE0-D3(BJ)": -71.6, "r²SCAN-D4": -66.0, "range": "13.8 kJ/mol, 19% of their mean size", "signs": "agree"}, "entropy_at_298_K_J_mol_K": -195.1, "parting": ["Nb–Cl 2.33 Å, order 1.08", "Si–N 1.80 Å, order 0.85"], "forming": ["Nb–N 2.44 Å, order 0.33", "Si–Cl 3.11 Å, order 0.08"], "charge_on_the_first_reactants_atoms_e": -0.11}]}], "rates": {"°C": [100, 200, 300, 400], "log10_rate_constant_cm3_per_molecule_and_s": {"ωB97M-V": [-18.6, -18.1, -17.7, -17.4], "PW6B95-D3(BJ)": [-18.2, -17.7, -17.4, -17.1], "PBE0-D3(BJ)": [-19.0, -18.4, -18.0, -17.6], "r²SCAN-D4": [-20.0, -19.2, -18.6, -18.1], "range": [1.8, 1.5, 1.2, 1.0]}, "ωB97M-V_log10_chance_per_collision": [-9.1, -8.6, -8.3, -8.0], "ωB97M-V_limited_at_300_°C_by": "a saddle", "ωB97M-V_tunnelling_factor_at_the_highest_saddle": [1.0, 1.0, 1.0, 1.0]}, "run_times": ["search over shapes, conformers and spins, with the learned potential OrbMol-v2, 4 runs (5 to 14 atoms): 12 to 53 s each on 4 vCPUs (AMD EPYC).", "ωB97X-D3(BJ) relaxations and vibrations, and single points in four functionals, in PySCF, 2 runs (6 to 14 atoms): 462 to 1,302 s each on 8 vCPUs (AMD EPYC).", "ωB97X-D3(BJ) relaxations and vibrations, and single points in four functionals, in PySCF, 2 runs (5 to 13 atoms): 37 to 245 s each on 4 vCPUs (AMD EPYC).", "search for a reaction's path, with the learned potential OrbMol-v2, 2 runs (19 atoms): 504 to 709 s each on 16 vCPUs (AMD EPYC).", "ωB97X-D3(BJ) saddle search and vibrations, and single points in four functionals, in PySCF (19 atoms): 1,706 s on 16 vCPUs (AMD EPYC).", "ωB97X-D3(BJ) relaxation of a complex, its vibrations, and single points in four functionals, in PySCF (19 atoms): 1,968 s on 16 vCPUs (AMD EPYC).", "CCSD(T) in a triple-zeta basis, and MP2 in that and a quadruple-zeta one, in PySCF (6 atoms): 583 s on 16 vCPUs (AMD EPYC).", "CCSD(T) in a triple-zeta basis, and MP2 in that and a quadruple-zeta one, in PySCF (13 atoms): 349 s on 8 vCPUs (AMD EPYC).", "CCSD(T) in a triple-zeta basis, and MP2 in that and a quadruple-zeta one, in PySCF (14 atoms): 2,684 s on 32 vCPUs (Intel Xeon).", "CCSD(T) in a triple-zeta basis, and MP2 in that and a quadruple-zeta one, in PySCF (5 atoms): 24 s on 4 vCPUs (AMD EPYC)."]}